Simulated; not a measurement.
{"property": "how strain changes a point defect's energies", "host": "wurtzite AlN", "formula": "AlN", "defect": "Ga on a site of Al paired with Si on a site of Al", "symbol": "Ga_Al–Si_Al", "method": "Plane-wave PAW DFT, in a supercell of 160 sites with one k-point away from Γ, Gaussian smearing of 0.01 eV and no symmetry, at 0 K and without vibrations, dispersion or spin–orbit coupling. Each charge starts from its own lowest site, structure and spin, which a search of many sites, rebonded shapes and random moves had found in r²SCAN and HSE06, without strain and with an older build. HSE06 relaxed the atoms to 0.005 eV/Å without strain, and to 0.01 at each strain of the series. DD-r²SCAN and r²SCAN each moved the atoms again, without strain. Each method has its own lattice and elastic constants, and its cutoff's middle is 510 eV in HSE06, 570 eV in DD-r²SCAN and 570 eV in r²SCAN. DD-r²SCAN is a dielectric-dependent global hybrid on r²SCAN, whose 23.6% of exact exchange is the inverse of r²SCAN's optical permittivity. G₀W₀ gives only the slope of the host's gap, on r²SCAN's orbitals and lattice and among 6×6×2 k-points, and warned that its gap or screening isn't converged. Each relaxed cell was searched for lower electronic states. A strained one starts from the unstrained structure and magnetic order, so another form may come lower under strain. Dipoles come from the stress less the perfect supercell's, averaged over the defect's own symmetry. Charged formation energies have Kumagai and Oba's correction, with r²SCAN's static permittivity and its slope in the strain. Their dipoles take the band edge's own slope, in place of the program's estimated offset.", "known_error": "Against measurements, and as a share of their mean size, HSE06 missed the volumes of 12 dopants in Si, Ge, GaAs and diamond by 20% on average, the pressure shifts of 16 levels in Si, Ge, GaAs and InP by 19%, and the traceless dipoles of 6 defects in Si and diamond by 26%, with every clear sign right. Most of those levels' shifts are largely the band's own. No other host was checked, and so no oxide or nitride.", "definitions": "Strain and stress are positive in tension. The conventional cell's a lies along x and its b in the plane of x and y, and tensors are listed as xx, yy, zz, yz, xz and xy. The elastic dipole is minus the formation energy's slope in the strain, with the atoms' chemical potentials fixed. The relaxation volume is that energy's slope in the pressure, where 1 Å³ is 6.24 meV/GPa. It's the crystal's change of volume at a fixed number of sites. An atom's listed neighbours are only its nearest, and may leave out bonds that are over about a tenth longer. A charged defect's values depend on where its electrons go, and have the Fermi level tied to the valence band's top unless they name the conduction band. Where a strain splits either edge, dipoles and slopes take its mean, while the series takes the highest valence state and the lowest conduction one. Under biaxial strain the crystal is a film on the named plane with a free face, and under uniaxial stress a bar along the named direction with free sides, both by linear elasticity. Slopes are for the printed orientation under each equivalent plane or direction. The series takes at each sign the one that lowers the energy most, as if the defect could turn. Each charge is oriented and turned by itself, so the difference of two charges' printed slopes needn't be a level's. The values hold only for the printed form and its copies under the host's symmetry. Any form on an unlike site or along an unlike bond (basal instead of along c, or the reverse) wasn't strained, though it can lie close in energy and have slopes of the other sign.", "notes": [], "host_crystal": {"space_group": "P6_3mc", "a_b_c_Å": {"HSE06": [3.105, 3.105, 4.968], "DD-r²SCAN": [3.094, 3.094, 4.951], "r²SCAN": [3.107, 3.107, 4.979]}, "volume_per_atom_Å3": {"HSE06": 10.37, "DD-r²SCAN": 10.26, "r²SCAN": 10.41}, "bulk_modulus_GPa": {"HSE06": 212, "DD-r²SCAN": 220, "r²SCAN": 210}, "elastic_constants_in_HSE06_GPa": {"C11": 406, "C12": 140, "C13": 110, "C33": 381, "C44": 123, "C66": 133}, "band_gap_eV": {"HSE06": 5.62, "DD-r²SCAN": 6.79, "r²SCAN": 4.91}, "gap_under_pressure_meV_per_GPa": {"HSE06": 43.7, "DD-r²SCAN": 43.8, "r²SCAN": 42.1, "G₀W₀": 47.5}, "dipole_to_add_per_unit_charge_for_the_conduction_band_in_HSE06_eV": [12.2, 12.2, 4.4, 0.0, 0.0, 0.0]}, "states": [{"charge": 1, "net_spin_μB": 0, "structure_in_HSE06": {"point_group_within_0.1_Å": "1", "in_words": "One Ga has 4 N at 1.92 to 1.99 Å, and lies on a site of Al, which in the perfect crystal has 4 neighbours at a mean 1.89 Å. One Si has 4 N at 1.77 to 1.78 Å, and lies on a site of Al, which in the perfect crystal has 4 neighbours at a mean 1.89 Å.", "nearest_atoms_Å": ["Ga 0.79 1.35 0.00", "Si -0.79 -1.35 0.00", "N -2.24 -2.19 -0.57", "N -0.82 0.32 -0.58", "N 0.67 -2.18 -0.57", "N -0.78 -1.34 1.77", "N 2.36 0.43 -0.62", "N 0.76 3.17 -0.61", "N 0.77 1.35 1.94"]}, "Bader_charges_and_volumes_in_HSE06": "Ga +1.68 e and 8.8 Å³; Si +3.13 e and 3.4 Å³; the perfect host's Al +2.48 e and 3.7 Å³; the perfect host's N -2.48 e and 17.0 Å³", "elastic_dipole_eV": {"HSE06": [-6.0, -5.9, 4.8, 0.0, 0.0, 0.1], "DD-r²SCAN": [-6.4, -6.3, 4.8, 0.0, 0.0, 0.1], "r²SCAN": [-5.8, -5.8, 5.1, 0.0, 0.0, 0.1]}, "relaxation_volume_Å3": {"HSE06": -1.4, "DD-r²SCAN": -1.5, "r²SCAN": -1.3}, "relaxation_volume_with_the_Fermi_level_at_the_conduction_band_Å3": {"HSE06": 5.6, "DD-r²SCAN": 5.5, "r²SCAN": 5.4}, "slopes_of_the_formation_energy": {"meV_per_%_of_biaxial_strain": {"(0 0 1)": {"HSE06": 147, "DD-r²SCAN": 153, "r²SCAN": 144}}, "meV_per_%_of_strain_under_uniaxial_stress": {"[1 0 0], [0 1 0]": {"HSE06": 53, "DD-r²SCAN": 55, "r²SCAN": 52}, "[1 1 0]": {"HSE06": 51, "DD-r²SCAN": 53, "r²SCAN": 50}}}}, {"charge": -1, "net_spin_μB": 0, "structure_in_HSE06": {"point_group_within_0.1_Å": "m", "in_words": "One Si has 4 N at 1.68 to 1.79 Å, and lies on a site of Al, which in the perfect crystal has 4 neighbours at a mean 1.89 Å. One Ga has 3 N at 2.06 to 2.17 Å, and lies 0.23 Å from a site of Al, which in the perfect crystal has 4 neighbours at a mean 1.89 Å. The host's other largest moves are N by 0.85 Å and N by 0.46 Å.", "nearest_atoms_Å": ["Si -0.73 -0.42 -1.35", "Ga 0.73 0.42 1.35", "N -0.93 -0.53 0.30", "N -0.65 -2.10 -1.91", "N -2.15 0.48 -1.91", "N 0.77 0.45 -1.85", "N 2.47 -0.39 0.60", "N 0.90 2.33 0.61", "N 1.01 0.59 3.96"]}, "Bader_charges_and_volumes_in_HSE06": "Si +3.14 e and 3.3 Å³; Ga +0.61 e and 14.8 Å³", "elastic_dipole_eV": {"HSE06": [8.9, 8.3, 7.4, 2.5, 4.3, 0.5], "DD-r²SCAN": [8.8, 8.3, 7.8, 2.8, 4.8, 0.5], "r²SCAN": [8.8, 8.2, 7.3, 2.6, 4.5, 0.5]}, "relaxation_volume_Å3": {"HSE06": 6.2, "DD-r²SCAN": 6.0, "r²SCAN": 6.2}, "relaxation_volume_with_the_Fermi_level_at_the_conduction_band_Å3": {"HSE06": -0.8, "DD-r²SCAN": -1.0, "r²SCAN": -0.6}, "slopes_of_the_formation_energy": {"meV_per_%_of_biaxial_strain": {"(0 0 1)": {"HSE06": -129, "DD-r²SCAN": -127, "r²SCAN": -130}}, "meV_per_%_of_strain_under_uniaxial_stress": {"[1 0 0], [1 1 0]": {"HSE06": -50, "DD-r²SCAN": -49, "r²SCAN": -50}, "[0 1 0]": {"HSE06": -39, "DD-r²SCAN": -38, "r²SCAN": -39}}}}], "levels": [{"transition": "(+1/-1)", "notes": ["These charges' lowest forms are different centres, on unlike sites, along unlike axes or with their parts exchanged. So this level and its shifts hold only if the defect can move from one to the other."], "above_the_valence_band_eV": {"HSE06": 5.39, "DD-r²SCAN": 6.08, "r²SCAN": 4.79}, "growth_of_its_distance_from_the_valence_band_meV_per_GPa": {"HSE06": 24, "DD-r²SCAN": 24, "r²SCAN": 23}, "growth_of_its_distance_from_the_conduction_band_meV_per_GPa": {"HSE06": 20, "DD-r²SCAN": 20, "r²SCAN": 19}}], "agreement_of_the_methods": "Each of the defect's volumes and slopes has 3 methods. Of the 12 that aren't close to zero, they agree on every sign, and their range is a median 4% of the largest size. They agree on the order of the charges' volumes.", "series_in_HSE06": {"hydrostatic_pressure": {"volume_change_%": [-1.5, 0.0, 1.5], "pressure_GPa": [3.27, 0.0, -3.08], "band_gap_eV": [5.761, 5.623, 5.485], "charge_+1": {"change_in_formation_energy_meV": [-27, 0, 28], "the_same_at_the_conduction_band_meV": [111, 0, -109], "mean_distance_from_Ga_to_its_4_nearest_N_Å": [1.935, 1.945, 1.954], "mean_distance_from_Si_to_its_4_nearest_N_Å": [1.765, 1.772, 1.779]}, "charge_-1": {"change_in_formation_energy_meV": [119, 0, -125], "mean_distance_from_Si_to_its_4_nearest_N_Å": [1.748, 1.755, 1.762], "mean_distance_from_Ga_to_its_3_nearest_N_Å": [2.086, 2.101, 2.117]}, "(+1/-1)_between_different_centres_above_the_valence_band_eV": [5.466, 5.392, 5.316]}, "biaxial_strain_on_(0 0 1)": {"strain_%": [-2.0, -1.0, 0.0, 1.0, 2.0], "stress_GPa": [-10.51, -5.05, 0.0, 4.65, 8.92], "volume_change_per_unit_strain": 1.42, "band_gap_eV": [6.014, 5.84, 5.623, 5.405, 5.189], "rise_of_the_valence_top_beyond_its_mean_slope_meV": [28, -2, 0, -4, -15], "charge_+1": {"change_in_formation_energy_meV": [-265, -149, 0, 143, 278], "the_same_at_the_conduction_band_meV": [126, 68, 0, -75, -155], "mean_distance_from_Ga_to_its_4_nearest_N_Å": [1.925, 1.935, 1.945, 1.955, 1.965], "mean_distance_from_Si_to_its_4_nearest_N_Å": [1.758, 1.765, 1.772, 1.779, 1.786]}, "charge_-1": {"change_in_formation_energy_meV": [190, 120, 0, -132, -277], "mean_distance_from_Si_to_its_4_nearest_N_Å": [1.739, 1.747, 1.755, 1.764, 1.772], "mean_distance_from_Ga_to_its_3_nearest_N_Å": [2.058, 2.078, 2.101, 2.129, 2.163]}, "(+1/-1)_between_different_centres_above_the_valence_band_eV": [5.62, 5.527, 5.392, 5.255, 5.115]}, "uniaxial_stress_along_[1 0 0]_unless_another_is_named": {"strain_%": [-1.0, 0.0, 1.0], "stress_GPa": [-3.53, 0.0, 3.35], "volume_change_per_unit_strain": 0.51, "band_gap_eV": [5.698, 5.623, 5.544], "charge_+1": {"direction": ["[0 1 0]", null, "[1 1 0]"], "change_in_formation_energy_meV": [-53, 0, 50], "the_same_at_the_conduction_band_meV": [23, 0, -28], "mean_distance_from_Ga_to_its_4_nearest_N_Å": [1.942, 1.945, 1.949], "mean_distance_from_Si_to_its_4_nearest_N_Å": [1.77, 1.772, 1.775]}, "charge_-1": {"direction": ["[0 1 0]", null, "[1 0 0]"], "change_in_formation_energy_meV": [35, 0, -52], "mean_distance_from_Si_to_its_4_nearest_N_Å": [1.752, 1.755, 1.758], "mean_distance_from_Ga_to_its_3_nearest_N_Å": [2.096, 2.101, 2.112]}, "(+1/-1)_between_different_centres_above_the_valence_band_eV": [5.436, 5.392, 5.341]}}, "run_times": ["HSE06 relaxation and search for lower states of the perfect supercell, in the DFT code (160 atoms): 27 s on one H200.", "HSE06 relaxation and search for lower states, in the DFT code, 2 runs (160 atoms): 25 to 44 s each on one H100.", "HSE06 relaxations and searches for lower states under strain of the perfect supercell, in the DFT code, 4 runs (160 atoms): 36 to 61 s each on one H200.", "HSE06 relaxations and searches for lower states under strain of the perfect supercell, in the DFT code (160 atoms): 39 s on one H100.", "HSE06 relaxations and searches for lower states under strain, in the DFT code, 2 runs (160 atoms): 134 to 145 s each on one H100.", "DD-r²SCAN relaxation and search for lower states of the perfect supercell, in the DFT code (160 atoms): 27 s on one H200.", "DD-r²SCAN relaxation and search for lower states, in the DFT code, 2 runs (160 atoms): 29 to 34 s each on one H100.", "r²SCAN relaxation and search for lower states of the perfect supercell, in the DFT code (160 atoms): 79 s on 8 vCPUs (AMD EPYC).", "r²SCAN relaxation and search for lower states, in the DFT code, 2 runs (160 atoms): 93 to 390 s each on 8 vCPUs (AMD EPYC 9755, Intel Xeon)."]}